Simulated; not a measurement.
{"formula": "RaGa2Sb2O7", "space_group": "R32", "property": "effective masses", "method": {"name": "r²SCAN without spin–orbit coupling or phonons, as the bare bands' conductivity masses, averaged over each edge's carriers at 300 K", "program": "The DFT code and BoltzTraP2 26.3.1", "known_error": "In our tests against HSE06 with spin–orbit coupling, r²SCAN's mean masses were 8% off for the electrons of 12 semiconductors and 13% off for the holes of nine, which were mostly too light."}, "notes": ["A carrier's mass is the harmonic mean over directions.", "The distance to the next band is the least at one k-point, among the states within 0.1 eV of the edge.", "Coordinates of k are in the reciprocal axes of the conventional cell.", "The remaining notes are on the crystal's structure and ground state.", "Nearly all the compounds of Ra from which the hull is built are copies of like elements' compounds, so a missing competing phase is likelier than usual.", "The gap in r²SCAN is typically 20 to 30% too narrow, by our tests."], "structure": {"cell": {"a": 5.567, "c": 25.042}, "sites": [["Ra", "3a", 0, 0, 0], ["Ga", "6c", 0, 0, 0.4286], ["Sb", "6c", 0, 0, 0.2223], ["O", "3b", 0, 0, 0.5], ["O", "18f", 0.0086, 0.4154, 0.9316]], "relaxed_in": "r²SCAN", "starting_structure": "a guess, made by putting other elements into another crystal's structure, with its cell estimated from like compounds, by learned potentials and a fit to DFT's volumes"}, "values": {"electron_mass_mₑ": 1.0, "electron_masses_by_direction_mₑ": {"in the ab plane": 0.68, "along c": 34}, "electron_density_of_states_mass_mₑ": 3.6, "effective_density_of_conduction_states_at_300_K_per_cm3": 1.7e+20, "conduction_bottom_at": "near k = (0.34, 0.34, 0)", "distance_to_the_next_conduction_band_eV": 0.98, "hole_mass_mₑ": 1.9, "hole_masses_by_direction_mₑ": {"in the ab plane": 3.6, "along c": 0.94}, "hole_density_of_states_mass_mₑ": 2.0, "effective_density_of_valence_states_at_300_K_per_cm3": 6.9e+19, "valence_top_at": "Γ", "distance_to_the_next_valence_band_eV": 0.44}, "ground_state": {"method": "r²SCAN", "program": "dft", "energy_above_hull_meV_per_atom": 0, "magnetic_order": "none"}, "run_times": {"this_property": ["r²SCAN single point with band energies, 2 runs (12 atoms, 49 k-points): 22 s (bands at 1 k-point) and 28 s (bands at 35 k-points) on 4 vCPUs (Intel Xeon).", "r²SCAN single point with band energies, 4 runs (12 atoms, 49 k-points): from 13 s (bands at 214 k-points) to 57 s (bands at 320 k-points) on 16 vCPUs, summing to 2.5 min.", "BoltzTraP2, band interpolation and Boltzmann transport (12 atoms, 3 bands, 461 irreducible k-points): 5 s on 4 vCPUs (AMD EPYC).", "Together these used 44 vCPU-minutes."]}}